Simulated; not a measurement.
{"material": "Fd-3m C(100) on Pnna GeAsSe(001)", "family": "junctions of semiconductors and insulators", "design": {"substrate": "GeAsSe", "film": "C", "fit": 1}, "method": "One abrupt interface between two stoichiometric slabs in vacuum, at 0 K, with the film strained to the substrate. Indices are on the axes of each space group's standard setting. Each crystal was relaxed beforehand in r²SCAN+rVV10 in VASP. The learned potential PET-MAD ranked its faces and endings, and with D3 chose the arrangement, and but for magnetic metals and some other magnets set the film's thinning and inner displacements and each slab's far face, which DFT holds as they are. r²SCAN+rVV10 in our DFT code (PAW, 480 eV, dipole correction) relaxed up to 6 Å on each side of the interface, and the same atoms of each slab alone, for up to three pairs of endings. The values are those of the pair with the highest work of separation less the cost of its two cuts, which is the potential's less what the bare slabs gain in DFT. Band edges are those of the unstrained bulk crystals in HSE06, plus any spin–orbit shift from r²SCAN in VASP, lined up by the atoms' potentials in each slab's middle, and followed to the interface along any field there.", "check_against_measurements": {"summary": "The valence offsets were compared with published measurements on 103 pairs, whatever face was measured, and the conduction offsets on 40, many of them derived from measured gaps. They were 0.91 and 0.93 eV off (root mean square). Half of the valence offsets were within 0.38 eV, but 19 missed by over 1 eV, and the worst by 3.9 eV. Sorted afterwards, those with a face that is said to be made neutral by a partly filled plane, or with a warning of a field, did no better than predicting no change, and those with a gap of over 6 eV were about 1.2 eV off. The work and the dipole are unchecked. About a fifth of the library was added after this comparison: most of its magnets, ordered alloys and semimetals, every crystal of over 24 atoms, and those with Pr, Nd or a noble gas.", "properties": {"valence offset": {"bar": "missed, with a mean error in a change of 0.92 eV, against a bar of 0.35 and 1.76 for predicting no change", "least_change_taken_as_resolved": "0.95 eV"}, "conduction offset": {"bar": "missed, with a mean error in a change of 0.70 eV, against a bar of 0.35 and 1.42 for predicting no change", "least_change_taken_as_resolved": "0.95 eV"}}}, "known_limit": "Our DFT code often warns that a k-mesh, which is shifted off Γ, lacks the crystal's symmetry. For 107 bulk crystals with that warning, the HSE06 gaps were within 0.1 eV of VASP's. Its effect on the slabs is untested.", "warnings": ["Nothing tests how far the two crystals would react in time, or whether this interface could be grown. Other faces, endings or oxygen contents can give very different values."], "caution": "Some of these results are doubtful; see the notes after them.", "substrate": {"formula": "GeAsSe", "space_group": "Pnna", "lattice_lengths_A": [5.091, 10.189, 11.843], "face": "(001)", "cells_in_the_ending": 1, "outer_planes_before_relaxing": "As₂Se₂, Ge₃ at 1.6 Å, Ge at 1.8 Å", "on_the_relaxed_bare_face": "each element's outermost atom lies at a depth of 0.0 Å for Se, 0.3 Å for As and 1.5 Å for Ge", "hse06_gap_eV": 2.28, "r2scan_rvv10_gap_without_spin_orbit_coupling_eV": 1.83, "spin_orbit_coupling_included": true, "bare_ionisation_energy_eV": 6.04, "bare_electron_affinity_eV": 3.76}, "film": {"formula": "C", "space_group": "Fd-3m", "lattice_lengths_A": [3.559, 3.559, 3.559], "face": "(100)", "cells_in_the_ending": 1, "outer_planes_before_relaxing": "C, C at 0.9 Å, C at 1.8 Å, C at 2.7 Å", "note": "The lattice lengths are the unstrained crystal's, and the bare levels the strained film's.", "hse06_gap_eV": 5.3, "r2scan_rvv10_gap_without_spin_orbit_coupling_eV": 4.34, "spin_orbit_coupling_included": false, "bare_ionisation_energy_eV": 6.72, "bare_electron_affinity_eV": 1.41}, "fit": "8 cells of C(100) on 1 of GeAsSe(001), with [011] along [100], in 51.9 Å² and 192 atoms; the film is strained by +1.2% and +1.2% in the plane and −0.2% along its normal", "values": {"valence_offset_eV": 0.44, "conduction_offset_eV": 3.47, "work_of_separation_J_per_m2": 0.22, "shortest_distance_across_A": 2.08, "interface_dipole_eV": 1.12, "alignment": "staggered (type II), with the lower conduction edge in GeAsSe and the higher valence edge in C"}, "standard_errors": {}, "definitions": {"valence_offset_eV": "The film's valence edge less the substrate's.", "conduction_offset_eV": "The film's conduction edge less the substrate's.", "work_of_separation_J_per_m2": "The energy to part the interface into two relaxed slabs, with the film still strained.", "shortest_distance_across_A": "The shortest distance between an atom of the substrate and one of the film.", "interface_dipole_eV": "How far joining raises the film's levels against the substrate's, from where a common vacuum level puts them."}, "search": ["the learned potential PET-MAD, with D3's dispersion, relaxed 32 placings, and has a work of separation of 0.14 J/m² for this one", "GeAsSe ends, before relaxing and in one cell of its face, in As₂Se₂, Ge₃ at 1.6 Å, Ge at 1.8 Å", "C ends, before relaxing and in one cell of its face, in C, C at 0.9 Å, C at 1.8 Å, C at 2.7 Å", "the far face of C, away from the interface, is capped with hydrogen, which the count of atoms includes"], "other_endings": [], "bonding": "shortest distance across 2.08 Å (C–As, the film's atom first); contacts within 1.17 times their covalent radii and 0.7 Å of both atoms' shortest: C–As 3.9 per nm² at 2.08–2.09 Å", "structure": {"cell_A": [[5.091, 0.0, 0.0], [0.0, 10.189, 0.0], [0.0, 0.0, 50.4]], "symbols": "Se Se As As Ge Ge Ge Ge As As Se Se Se Se As As Ge Ge Ge Ge As As Se Se Se Se As As Ge Ge Ge Ge As As Se Se Se Se As As Ge Ge Ge Ge As As Se Se C C C C C C C C C C C C C C C C H H C C C C C C C C C C C C C C C C H H C C C C C C C C C C C C C C C C H H C C C C C C C C C C C C C C C C H H C C C C C C C C C C C C C C C C H H C C C C C C C C C C C C C C C C H H C C C C C C C C C C C C C C C C H H C C C C C C C C C C C C C C C C H H", "substrate_atoms": 48, "positions_from_the_learned_potential_A": [[4.74, 1.58, 6.62], [2.9, 8.61, 6.62], [0.4, 5.96, 6.9], [2.15, 4.23, 6.9], [3.82, 10.19, 8.11], [1.52, 7.64, 8.3], [1.03, 2.56, 8.3], [3.82, 5.1, 8.5], [0.41, 9.31, 9.7], [2.15, 0.88, 9.7], [4.72, 3.49, 9.98], [2.92, 6.7, 9.98], [0.36, 6.69, 12.6], [2.18, 3.5, 12.6], [4.69, 0.87, 12.84], [2.95, 9.32, 12.84], [1.27, 5.09, 14.09], [3.6, 2.55, 14.26], [4.04, 7.64, 14.26], [1.27, 0.0, 14.44], [4.69, 4.22, 15.69], [2.95, 5.97, 15.69], [0.36, 8.6, 15.92], [2.18, 1.59, 15.92], [4.73, 1.59, 18.52], [2.91, 8.6, 18.52], [0.4, 5.97, 18.76], [2.15, 4.22, 18.76], [3.82, 0.0, 20.01], [1.5, 7.64, 20.18], [1.05, 2.55, 20.18], [3.82, 5.09, 20.36], [0.4, 9.32, 21.61], [2.15, 0.87, 21.61], [4.73, 3.5, 21.85], [2.91, 6.69, 21.85], [0.13, 6.41, 24.5], [2.35, 3.57, 24.52], [4.62, 0.81, 24.58], [2.98, 9.19, 24.58], [1.25, 5.01, 26.03], [3.56, 2.36, 26.2], [4.04, 7.62, 26.18], [1.25, 10.08, 26.04], [4.66, 4.07, 27.64], [2.96, 5.91, 27.63], [0.7, 8.37, 27.59], [1.8, 1.6, 27.59], [1.38, 8.81, 42.77], [1.23, 10.08, 41.93], [2.5, 10.08, 41.04], [2.5, 8.81, 40.16], [1.23, 8.81, 39.27], [1.23, 10.08, 38.39], [2.5, 10.08, 37.5], [2.5, 8.81, 36.61], [1.23, 8.81, 35.73], [1.23, 10.08, 34.84], [2.5, 10.08, 33.95], [2.49, 8.81, 33.06], [1.23, 8.81, 32.11], [1.24, 10.08, 31.17], [2.6, 10.08, 30.36], [3.06, 8.8, 29.66], [0.97, 8.81, 43.78], [2.39, 8.8, 43.02], [1.38, 6.26, 42.77], [1.23, 7.54, 41.93], [2.5, 7.54, 41.04], [2.5, 6.26, 40.16], [1.23, 6.26, 39.27], [1.23, 7.53, 38.39], [2.5, 7.53, 37.5], [2.5, 6.26, 36.61], [1.23, 6.26, 35.73], [1.23, 7.53, 34.84], [2.5, 7.53, 33.95], [2.49, 6.27, 33.07], [1.23, 6.26, 32.13], [1.23, 7.53, 31.18], [2.6, 7.53, 30.37], [3.03, 6.24, 29.63], [0.97, 6.26, 43.78], [2.39, 6.26, 43.02], [1.38, 3.71, 42.77], [1.23, 4.99, 41.93], [2.5, 4.99, 41.04], [2.5, 3.71, 40.16], [1.23, 3.71, 39.27], [1.23, 4.99, 38.39], [2.5, 4.99, 37.5], [2.5, 3.71, 36.61], [1.23, 3.71, 35.73], [1.23, 4.99, 34.84], [2.5, 4.99, 33.95], [2.5, 3.71, 33.07], [1.24, 3.72, 32.13], [1.24, 4.99, 31.21], [2.6, 4.98, 30.4], [2.97, 3.72, 29.62], [0.97, 3.72, 43.78], [2.39, 3.71, 43.02], [1.38, 1.17, 42.77], [1.23, 2.44, 41.93], [2.5, 2.44, 41.04], [2.5, 1.17, 40.16], [1.23, 1.17, 39.27], [1.23, 2.44, 38.39], [2.5, 2.44, 37.5], [2.5, 1.17, 36.61], [1.23, 1.17, 35.73], [1.23, 2.44, 34.84], [2.5, 2.44, 33.95], [2.5, 1.18, 33.06], [1.23, 1.17, 32.11], [1.23, 2.44, 31.18], [2.6, 2.46, 30.38], [3.08, 1.17, 29.71], [0.97, 1.17, 43.78], [2.39, 1.16, 43.02], [3.93, 8.81, 42.77], [3.77, 10.08, 41.93], [5.05, 10.08, 41.04], [5.05, 8.81, 40.16], [3.78, 8.81, 39.27], [3.78, 10.08, 38.39], [5.05, 10.08, 37.5], [5.05, 8.81, 36.61], [3.78, 8.81, 35.73], [3.78, 10.08, 34.84], [5.05, 10.08, 33.95], [5.06, 8.81, 33.06], [3.77, 8.81, 32.24], [3.78, 10.09, 31.41], [4.96, 10.08, 30.36], [4.47, 8.79, 29.73], [3.52, 8.81, 43.78], [4.93, 8.8, 43.02], [3.93, 6.26, 42.77], [3.77, 7.54, 41.93], [5.05, 7.54, 41.04], [5.05, 6.26, 40.16], [3.78, 6.26, 39.27], [3.78, 7.53, 38.39], [5.05, 7.53, 37.5], [5.05, 6.26, 36.61], [3.78, 6.26, 35.73], [3.78, 7.53, 34.84], [5.05, 7.53, 33.95], [5.06, 6.26, 33.07], [3.78, 6.26, 32.24], [3.77, 7.52, 31.4], [4.96, 7.51, 30.39], [4.59, 6.26, 29.63], [3.52, 6.26, 43.78], [4.93, 6.26, 43.02], [3.93, 3.71, 42.77], [3.77, 4.99, 41.93], [5.05, 4.99, 41.04], [5.05, 3.71, 40.16], [3.78, 3.71, 39.27], [3.78, 4.99, 38.39], [5.05, 4.99, 37.5], [5.05, 3.71, 36.61], [3.78, 3.71, 35.73], [3.78, 4.99, 34.84], [5.05, 4.99, 33.95], [5.07, 3.71, 33.07], [3.78, 3.72, 32.24], [3.78, 4.99, 31.41], [4.96, 5.0, 30.4], [4.52, 3.73, 29.63], [3.52, 3.72, 43.78], [4.93, 3.71, 43.02], [3.93, 1.17, 42.77], [3.77, 2.44, 41.93], [5.05, 2.44, 41.04], [5.05, 1.17, 40.16], [3.78, 1.17, 39.27], [3.78, 2.44, 38.39], [5.05, 2.44, 37.5], [5.05, 1.17, 36.61], [3.78, 1.17, 35.73], [3.78, 2.44, 34.84], [5.05, 2.44, 33.95], [5.06, 1.17, 33.07], [3.79, 1.18, 32.23], [3.78, 2.47, 31.4], [4.96, 2.44, 30.37], [4.5, 1.17, 29.66], [3.52, 1.17, 43.78], [4.93, 1.16, 43.02]], "relaxed_positions_A": [[4.74, 1.58, 6.62], [2.9, 8.61, 6.62], [0.4, 5.96, 6.9], [2.15, 4.23, 6.9], [3.82, 10.19, 8.11], [1.52, 7.64, 8.3], [1.03, 2.56, 8.3], [3.82, 5.1, 8.5], [0.41, 9.31, 9.7], [2.15, 0.88, 9.7], [4.72, 3.49, 9.98], [2.92, 6.7, 9.98], [0.36, 6.69, 12.6], [2.18, 3.5, 12.6], [4.69, 0.87, 12.84], [2.95, 9.32, 12.84], [1.27, 5.09, 14.09], [3.6, 2.55, 14.26], [4.04, 7.64, 14.26], [1.27, 0.0, 14.44], [4.69, 4.22, 15.69], [2.95, 5.97, 15.69], [0.36, 8.6, 15.92], [2.18, 1.59, 15.92], [4.73, 1.59, 18.52], [2.91, 8.6, 18.52], [0.4, 5.97, 18.76], [2.15, 4.22, 18.76], [3.82, 0.0, 20.01], [1.5, 7.64, 20.18], [1.05, 2.55, 20.18], [3.82, 5.09, 20.36], [0.4, 9.32, 21.61], [2.15, 0.87, 21.61], [4.73, 3.5, 21.85], [2.91, 6.69, 21.85], [0.13, 6.53, 24.45], [2.37, 3.58, 24.44], [4.61, 0.83, 24.72], [2.94, 9.24, 24.72], [1.23, 5.04, 25.91], [3.54, 2.47, 26.22], [4.04, 7.62, 26.23], [1.23, 10.14, 26.22], [4.68, 4.17, 27.58], [2.9, 5.89, 27.57], [0.73, 8.32, 27.65], [1.75, 1.77, 27.64], [1.39, 8.82, 42.77], [1.23, 10.09, 41.94], [2.51, 10.09, 41.04], [2.51, 8.82, 40.16], [1.24, 8.82, 39.27], [1.24, 10.09, 38.39], [2.51, 10.09, 37.5], [2.51, 8.82, 36.61], [1.24, 8.82, 35.73], [1.24, 10.09, 34.84], [2.51, 10.09, 33.95], [2.5, 8.82, 33.06], [1.24, 8.82, 32.1], [1.24, 10.09, 31.16], [2.61, 10.09, 30.36], [3.05, 8.81, 29.63], [0.98, 8.82, 43.78], [2.4, 8.81, 43.03], [1.39, 6.27, 42.77], [1.23, 7.54, 41.94], [2.51, 7.54, 41.04], [2.51, 6.27, 40.16], [1.24, 6.27, 39.27], [1.24, 7.54, 38.39], [2.51, 7.54, 37.5], [2.51, 6.27, 36.61], [1.24, 6.27, 35.73], [1.24, 7.54, 34.84], [2.51, 7.54, 33.95], [2.5, 6.27, 33.07], [1.24, 6.27, 32.11], [1.24, 7.55, 31.17], [2.6, 7.54, 30.35], [3.05, 6.25, 29.61], [0.98, 6.27, 43.78], [2.4, 6.27, 43.03], [1.39, 3.72, 42.77], [1.23, 5.0, 41.94], [2.51, 5.0, 41.04], [2.51, 3.72, 40.16], [1.24, 3.72, 39.27], [1.24, 5.0, 38.39], [2.51, 5.0, 37.5], [2.51, 3.72, 36.61], [1.24, 3.72, 35.73], [1.24, 5.0, 34.84], [2.51, 5.0, 33.95], [2.5, 3.72, 33.07], [1.24, 3.72, 32.11], [1.23, 5.0, 31.19], [2.6, 4.99, 30.38], [2.96, 3.73, 29.61], [0.98, 3.72, 43.78], [2.4, 3.72, 43.03], [1.39, 1.18, 42.77], [1.23, 2.45, 41.94], [2.51, 2.45, 41.04], [2.51, 1.18, 40.16], [1.24, 1.18, 39.27], [1.24, 2.45, 38.39], [2.51, 2.45, 37.5], [2.51, 1.18, 36.61], [1.24, 1.18, 35.73], [1.24, 2.45, 34.84], [2.51, 2.45, 33.95], [2.5, 1.18, 33.06], [1.24, 1.17, 32.1], [1.24, 2.45, 31.17], [2.61, 2.47, 30.39], [3.08, 1.19, 29.71], [0.98, 1.18, 43.78], [2.4, 1.17, 43.03], [3.93, 8.82, 42.77], [3.78, 10.09, 41.94], [5.06, 10.09, 41.04], [5.06, 8.82, 40.16], [3.79, 8.82, 39.27], [3.79, 10.09, 38.39], [5.06, 10.09, 37.5], [5.06, 8.82, 36.61], [3.79, 8.82, 35.73], [3.79, 10.09, 34.84], [5.06, 10.09, 33.95], [5.06, 8.82, 33.06], [3.77, 8.82, 32.23], [3.78, 10.09, 31.4], [4.96, 10.1, 30.36], [4.48, 8.81, 29.7], [3.53, 8.82, 43.78], [4.94, 8.81, 43.03], [3.93, 6.27, 42.77], [3.78, 7.54, 41.94], [5.06, 7.54, 41.04], [5.06, 6.27, 40.16], [3.79, 6.27, 39.27], [3.79, 7.54, 38.39], [5.06, 7.54, 37.5], [5.06, 6.27, 36.61], [3.79, 6.27, 35.73], [3.79, 7.54, 34.84], [5.06, 7.54, 33.95], [5.07, 6.27, 33.07], [3.78, 6.27, 32.24], [3.77, 7.53, 31.4], [4.96, 7.53, 30.39], [4.61, 6.27, 29.61], [3.53, 6.27, 43.78], [4.94, 6.27, 43.03], [3.93, 3.72, 42.77], [3.78, 5.0, 41.94], [5.06, 5.0, 41.04], [5.06, 3.72, 40.16], [3.79, 3.72, 39.27], [3.79, 5.0, 38.39], [5.06, 5.0, 37.5], [5.06, 3.72, 36.61], [3.79, 3.72, 35.73], [3.79, 5.0, 34.84], [5.06, 5.0, 33.95], [5.07, 3.72, 33.07], [3.78, 3.73, 32.24], [3.78, 5.0, 31.4], [4.96, 5.01, 30.39], [4.51, 3.75, 29.62], [3.53, 3.72, 43.78], [4.94, 3.72, 43.03], [3.93, 1.18, 42.77], [3.78, 2.45, 41.94], [5.06, 2.45, 41.04], [5.06, 1.18, 40.16], [3.79, 1.18, 39.27], [3.79, 2.45, 38.39], [5.06, 2.45, 37.5], [5.06, 1.18, 36.61], [3.79, 1.18, 35.73], [3.79, 2.45, 34.84], [5.06, 2.45, 33.95], [5.07, 1.18, 33.06], [3.8, 1.18, 32.24], [3.79, 2.47, 31.4], [4.96, 2.46, 30.35], [4.51, 1.18, 29.63], [3.53, 1.18, 43.78], [4.94, 1.17, 43.03]], "largest_force_eV_per_A": 0.145}, "notes_on_the_results": {"warnings": ["Alone, the slab of C has states deep in its gap, as a face that isn't fully reconstructed does. Its bare levels, the dipole and the work may therefore be far from a real surface's, and so may the line-up where the crystals hardly bond."]}, "run_times": ["structure search with the learned potential PET-MAD and D3 (192 atoms): 720 s on 16 vCPUs (AMD EPYC).", "r²SCAN+rVV10 potentials and edges of a bulk crystal in our DFT code, 2 runs (2 to 24 atoms): 7 to 32 s each on 16 vCPUs (AMD EPYC, Intel Xeon).", "HSE06 band edges of a bulk crystal in our DFT code (24 atoms): 33 s on 60 vCPUs (Intel Xeon).", "HSE06 band edges of a bulk crystal in our DFT code (2 atoms): 4 s on 16 vCPUs (AMD EPYC).", "r²SCAN+rVV10 relaxation of a slab in our DFT code, 3 runs (48 to 192 atoms): 26 to 1,765 s each on 16 vCPUs (AMD EPYC, Intel Xeon).", "r²SCAN+rVV10 single point of a slab in our DFT code, 3 runs (48 to 192 atoms): 29 to 75 s each on 16 vCPUs (AMD EPYC, Intel Xeon)."]}